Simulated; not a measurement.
{"film": "amorphous In–Ga–Zn oxide (In:Ga:Zn = 1:1:2)", "defect": "two H in an oxygen vacancy", "series": "Pairs of H in oxygen vacancies in amorphous In–Ga–Zn oxide (In:Ga:Zn = 1:1:2), from site to site", "method": "Plane-wave PAW DFT in our DFT code, at the one k-point (¼, ¼, ¼) and at the film's own fixed lattice. r²SCAN found the structures, with the middle of a smooth cutoff at 330 eV in the searches and then at 540 eV. HSE06, DD-PBE0 and HISS are single points at those structures, at 510 eV. DD-PBE0 has 1/ε∞ = 0.28 of exact exchange, by the film's calculated ε∞, and HISS is a double range-separated hybrid. An even number of electrons was relaxed without spin, and then tested for a lower magnetic state in r²SCAN, but in the hybrids only at saddles with a narrow gap. \"HSE06, relaxed\" is no single point, but has each structure converged again in HSE06. At each charge DFT relaxed starting structures about the site, and for a full shell that stayed there a learned potential proposed more. The lowest form at the site was taken, which needn't be the lowest in the cell. Where hops were searched, it then settled, step by step, into any lower minimum that it reaches with its electrons kept, either over less than 0.2 eV or, if that minimum is no hop away, by a way no higher than its lowest hop. Values are for the settled form unless they say otherwise. At charge 0 only forms with both H on metals were searched, and others may lie lower. At +2, which was searched less widely, the pair is H₂, or one H on metal with a hydroxyl near it. A hop moves an O or H by over 1.5 Å to another site, or changes what an H is bonded to. It keeps any trapped electrons at every minimum and saddle on its way, and in r²SCAN has a barrier back of at least 0.15 eV. Its barrier is r²SCAN's highest saddle over the start, with no zero-point energy or correction for images. Where it has several, those within 0.1 eV of that one were tested too, and some lower ones, as where its prefactor is large. Its rate adds the waiting time over any of them that lengthens the wait by a quarter or more in some method. An untested one may still be the slowest. A rate is along that one way, and counts no time in any minimum but the start. A hop's end may fall further. A single hop may be undone, so these aren't the activation energies of diffusion. Climbing-image nudged elastic bands (NEBs) ran towards the likeliest neighbouring minima. A saddle was sought at each hump, and any that converged was relaxed down both sides, until saddles, or NEBs with no hump, joined the two ends, or a few rounds had run. The lowest hops found are given, with each sort of end in turn. Rates are from harmonic transition-state theory with quantum modes and no thermal expansion, times Skodje and Truhlar's tunnelling factor for a parabolic barrier. A prefactor is one saddle's rate divided by exp(−barrier/kT), so it includes the zero-point energy, which the barrier leaves out. Every method's rate has r²SCAN's prefactor, in which any other mode within 15 cm⁻¹ of zero counts as 15. The modes are the whole cell's, at the lower cutoff. Structures and charges are r²SCAN's. In, Ga and Zn count as bonded to O within 2.65, 2.35 and 2.5 Å, and to H within 2.45, 2.2 and 2.25. A bond to O is broken or made if it passes that by 0.15 Å on both sides. Coordinates are in Å from the O, the vacant site, the H or the middle of two H.", "film's_making": "The film is modelled by 8 cubic, periodic and stoichiometric cells of 162 atoms, with no surface and no hydrogen of their own. A learned potential cooled each from a melt, at 30 K/ps from 1,900 to 700 K, at no pressure. Most compositions were cooled more slowly, but those like this one then tend to crystallise. r²SCAN relaxed the cells to zero pressure, though a cube keeps a shear stress of about 1 GPa, and aged them: it put a vacancy (neutral, and +2) or a proton at each O, or a hydride beside each metal atom, relaxed, undid that and relaxed again, and kept any form that was over 0.04 eV lower with no O–O or metal–metal bond. A wider search can still find lower ones. A sputtered or ALD film isn't made so, and its structure may differ.", "known_errors": "At 34 sites r²SCAN's search was repeated with twice the effort and another seed. Of their 50 lowest barriers, 37 stayed within 0.05 eV. The rest moved by a median of 24%, and three several-fold, mostly as the defect began in another form. At the full cutoff and with opposite finite differences, 12 hops' r²SCAN prefactors moved by 0.08 of a decade (root mean square; 20%), but the harmonic approximation itself wasn't tested. Converged again in cells eight times as large, in r²SCAN at the lower cutoff, 61 barriers moved by 0.10 eV (root mean square; 12% of their mean), and most where the defect rearranges the film widely. Nine more had saddles whose filled level lay over r²SCAN's conduction edge or within 0.3 eV of it, and at least four of those ionised. Even with their electrons kept at the defect, the nine fell by 25% on average (17% in HSE06 at those structures), and two by over 75%. At the same structures, 31 r²SCAN barriers differed in VASP by 0.05 eV (root mean square; 6%). Against the RPA at the same structures, 36 barriers of defects with H were on average 12% lower in r²SCAN, and 7 to 8% in HSE06 and DD-PBE0, while HISS's scattered by 12%. For 24 of bare vacancies, the root mean square difference was 5% in HSE06 and DD-PBE0, 10% in r²SCAN and 14% in HISS.", "lab_check": "We found no measured barrier or rate that is known to be this defect's, so these values are unchecked. Models of films' anneals and transistors' drift that were built on like calculations have missed their tests against measurements.", "cell": {"atoms": "In18 Ga18 Zn36 O90", "side_Å": 12.81, "film's_density_g/cm³": 5.67}, "site": "cell 1, site 73 (In2Zn2), an O that was chosen at random, apart from its cell's others", "charges": [{"charge": "0", "start": {"vacant_O_site_in_the_perfect_film": {"its_metals_(and_how_many_O_each_has)": "In at 2.04 Å (5 O), Zn at 2.07 Å (4 O), Zn at 2.10 Å (4 O), In at 2.17 Å (5 O)", "Bader_charge_e": -1.29, "electron's_potential_energy_over_the_mean_at_O_eV": -0.17}, "hydrogen_is": "two H on metals", "hydrogen": [{"nearest_O_Å": 2.595, "its_metals": "Zn at 1.70 Å (3 O), In at 1.85 Å (5 O)", "other_H_Å": 2.232, "Bader_charge_e": -0.44}, {"nearest_O_Å": 2.578, "its_metals": "In at 1.71 Å (4 O), Zn at 1.84 Å (3 O)", "other_H_Å": 2.232, "Bader_charge_e": -0.4}]}, "search": "61 relaxations at neighbouring places, 35 NEBs and 36 saddles", "ionising": "It can give electrons to the conduction band, as it becomes one H on metal and a hydroxyl. In r²SCAN the lowest such way found has its top 0.77 eV over the start. That is only an upper bound, and has no rate, since the band lies well over its true edge at this k-point.", "hops": [{"hop": "H moves among the metals", "saddles_on_the_way": 3, "H_moves_Å": [1.63, 2.2], "film's_change": {"furthest_move": "Zn by 1.84 Å", "move_over_0.5_Å": "4 Zn, 13 O and 2 Ga", "bonds_broken": "5 In–O, 1 Ga–O and 5 Zn–O", "bonds_made": "2 In–O, 1 Ga–O and 8 Zn–O"}, "saddle": {"its_unstable_mode_moves_most": "H", "hydrogen": [{"nearest_O_Å": 2.59, "its_metals": "In at 1.89 Å (4 O), In at 1.99 Å (5 O)", "other_H_Å": 2.488, "Bader_charge_e": -0.46}, {"nearest_O_Å": 2.443, "its_metals": "Zn at 1.79 Å (3 O), In at 1.96 Å (4 O), In at 2.18 Å (5 O)", "other_H_Å": 2.488, "Bader_charge_e": -0.47}], "atoms_within_3.5_Å_of_the_moving_H_xyz": "H 0.00 0.00 0.00; Zn 0.19 0.76 1.61; In -0.42 1.15 -1.54; In 1.75 -1.27 -0.28; O 0.82 -0.69 -2.19; O 2.03 0.18 1.37; H 0.52 2.39 -0.45; O -1.70 0.46 1.88; O -2.12 -0.11 -1.58; O -0.40 -2.70 0.51; Zn -2.78 0.12 0.30; O 0.00 2.69 2.17", "imaginary_wavenumber_cm⁻¹": 66}, "end": {"hydrogen_is": "two H on metals", "hydrogen": [{"nearest_O_Å": 2.589, "its_metals": "In at 1.77 Å (4 O), Zn at 2.03 Å (3 O)", "other_H_Å": 2.637, "Bader_charge_e": -0.43}, {"nearest_O_Å": 2.419, "its_metals": "In at 1.78 Å (4 O), Zn at 2.03 Å (3 O)", "other_H_Å": 2.637, "Bader_charge_e": -0.39}]}, "end_over_the_start_eV": {"r²SCAN": 0.19, "HSE06": 0.27, "DD-PBE0": 0.3, "HISS": 0.47, "HSE06, relaxed": 0.26}, "barrier_eV": {"r²SCAN": 0.47, "HSE06": 0.63, "DD-PBE0": 0.68, "HISS": 0.91, "HSE06, relaxed": 0.61}, "barrier's_range_across_methods": {"eV": 0.44, "percent_of_their_mean": 67}, "repeats": [{"method": "Exact exchange with RPA correlation in our DFT code, on r²SCAN's orbitals, with a screening cutoff of 200 eV and at the same k-point and structures. The program warns of so coarse a mesh, but in one InGaZnO₄ cell a 2×2×2 one moved a level and two barriers by under 0.01 eV (about 1% of a barrier).", "barrier_eV": 0.62}], "zero-point_change_eV": -0.14, "other_saddles_that_slow_it": [{"over_r²SCAN's_highest_eV": {"r²SCAN": -0.19, "HSE06": -0.32, "DD-PBE0": -0.36, "HISS": -0.58}, "imaginary_wavenumber_cm⁻¹": 51, "zero-point_change_eV": -0.02, "prefactor_THz": {"100 °C": 34.0, "250 °C": 32.0, "400 °C": 31.0}}, {"over_r²SCAN's_highest_eV": {"r²SCAN": -0.27, "HSE06": -0.41, "DD-PBE0": -0.48, "HISS": -0.79}, "imaginary_wavenumber_cm⁻¹": 46, "zero-point_change_eV": 0.03, "prefactor_THz": {"100 °C": 1.4, "250 °C": 1.7, "400 °C": 1.8}}], "rates": {"100 °C": {"prefactor_THz": 18000.0, "log10_of_the_rate_per_second": {"r²SCAN": 9.2, "HSE06": 7.8, "DD-PBE0": 7.1, "HISS": 4.0, "HSE06, relaxed": 8.0}, "range_in_decades": 5.2, "H's_rate_over_D's": 1.1}, "250 °C": {"prefactor_THz": 8700.0, "log10_of_the_rate_per_second": {"r²SCAN": 10.2, "HSE06": 9.7, "DD-PBE0": 9.3, "HISS": 7.2, "HSE06, relaxed": 9.8}, "range_in_decades": 3.0, "H's_rate_over_D's": 1.0}, "400 °C": {"prefactor_THz": 6200.0, "log10_of_the_rate_per_second": {"r²SCAN": 10.7, "HSE06": 10.5, "DD-PBE0": 10.4, "HISS": 9.0, "HSE06, relaxed": 10.6}, "range_in_decades": 1.7, "H's_rate_over_D's": 1.0}}, "notes": ["Its prefactor is unusually large, as the modes are much softer at the saddle. The harmonic rate may be too high.", "Its rates, and H's over D's (in r²SCAN), count the other saddles given too, while the barrier and the prefactor beside them are those of r²SCAN's highest alone. A height over it is from single points at both saddles, as the search left them, with spin tested only at a narrow gap. Relaxed HSE06 takes HSE06's."]}, {"hop": "from two H on metals to H₂", "saddles_on_the_way": 1, "H_moves_Å": [2.29, 3.54], "film's_change": {"furthest_move": "Zn by 0.64 Å", "move_over_0.5_Å": "1 Zn"}, "saddle": {"its_unstable_mode_moves_most": "H", "hydrogen": [{"nearest_O_Å": 2.568, "its_metals": "Zn at 1.84 Å (3 O), In at 2.01 Å (5 O)", "other_H_Å": 1.103, "Bader_charge_e": -0.35}, {"nearest_O_Å": 2.609, "its_metals": "In at 1.91 Å (4 O), Zn at 2.15 Å (3 O)", "other_H_Å": 1.103, "Bader_charge_e": -0.11}], "atoms_within_3.5_Å_of_the_moving_H_xyz": "H 0.00 0.00 0.00; H 0.72 0.78 0.28; In -1.22 -0.97 -1.11; Zn -0.48 -1.15 1.74; Zn 2.16 -0.18 0.93; In -0.28 2.40 0.94; O -0.77 0.76 2.38; O 1.30 -1.84 1.59; O -0.36 2.55 -1.25; O -0.44 -0.24 -2.97; O 3.07 -0.30 -0.74; Zn 0.13 1.64 -2.80; O 0.03 -2.82 -1.76; O -2.74 0.68 -1.86", "imaginary_wavenumber_cm⁻¹": 712}, "end": {"hydrogen_is": "H₂", "hydrogen": [{"nearest_O_Å": 2.236, "its_metals": "Zn at 2.21 Å (4 O)", "other_H_Å": 0.752, "Bader_charge_e": 0.0}, {"nearest_O_Å": 2.17, "other_H_Å": 0.752, "Bader_charge_e": -0.01}], "trapped_electrons": {"of_the_highest_filled_level": "In with 4 O has 24% (and gains 0.79 e), Zn with 3 O has 15% (and gains 0.32 e)", "closest_of_those_metals": "In–Zn at 2.59 Å, against 3.32 in the perfect film"}}, "end_over_the_start_eV": {"r²SCAN": -0.29, "HSE06": -0.31, "DD-PBE0": -0.3, "HISS": -0.26, "HSE06, relaxed": -0.31}, "barrier_eV": {"r²SCAN": 0.57, "HSE06": 0.6, "DD-PBE0": 0.64, "HISS": 0.75, "HSE06, relaxed": 0.6}, "barrier's_range_across_methods": {"eV": 0.19, "percent_of_their_mean": 29}, "zero-point_change_eV": -0.08, "rates": {"100 °C": {"prefactor_THz": 55.0, "log10_of_the_rate_per_second": {"r²SCAN": 6.1, "HSE06": 5.6, "DD-PBE0": 5.1, "HISS": 3.6, "HSE06, relaxed": 5.6}, "range_in_decades": 2.5, "H's_rate_over_D's": 2.6}, "250 °C": {"prefactor_THz": 26.0, "log10_of_the_rate_per_second": {"r²SCAN": 7.9, "HSE06": 7.6, "DD-PBE0": 7.3, "HISS": 6.2, "HSE06, relaxed": 7.6}, "range_in_decades": 1.8, "H's_rate_over_D's": 2.0}, "400 °C": {"prefactor_THz": 18.0, "log10_of_the_rate_per_second": {"r²SCAN": 9.0, "HSE06": 8.8, "DD-PBE0": 8.5, "HISS": 7.6, "HSE06, relaxed": 8.7}, "range_in_decades": 1.4, "H's_rate_over_D's": 1.8}}}, {"hop": "from two H on metals to one H on metal and a hydroxyl", "saddles_on_the_way": 4, "H_moves_Å": [2.09, 0.38], "film's_change": {"furthest_move": "Zn by 1.92 Å", "move_over_0.5_Å": "4 Zn, 7 O, 1 Ga and 1 In", "bonds_broken": "2 In–O, 1 Ga–O and 5 Zn–O", "bonds_made": "2 Ga–O and 7 Zn–O"}, "saddle": {"its_unstable_mode_moves_most": "H", "hydrogen": [{"nearest_O_Å": 1.485, "its_metals": "In at 1.85 Å (4 O)", "other_H_Å": 2.219, "Bader_charge_e": 0.0}, {"nearest_O_Å": 2.65, "its_metals": "In at 1.72 Å (4 O), Zn at 2.05 Å (3 O)", "other_H_Å": 2.219, "Bader_charge_e": -0.38}], "atoms_within_3.5_Å_of_the_moving_H_xyz": "H 0.00 0.00 0.00; O -0.27 -0.78 1.23; In 0.16 1.62 -0.89; H -0.20 -1.77 -1.32; Zn 0.13 0.87 2.19; Zn -2.21 -0.90 1.11; Zn -0.16 -2.66 0.52; O 0.12 2.52 1.20; O 2.91 0.38 -0.08; Zn 2.67 -1.52 -0.37; O -2.02 2.30 -1.16", "imaginary_wavenumber_cm⁻¹": 873}, "end": {"hydrogen_is": "one H on metal and a hydroxyl", "hydrogen": [{"nearest_O_Å": 0.972, "next_O_Å": 2.87, "between_those_O_Å": 3.28, "nearest_O's_metals": "Zn at 1.96 Å (4 O), Zn at 1.97 Å (4 O)", "other_H_Å": 2.226, "Bader_charge_e": 0.53}, {"nearest_O_Å": 2.648, "its_metals": "In at 1.72 Å (4 O)", "other_H_Å": 2.226, "Bader_charge_e": -0.38}], "trapped_electrons": {"of_the_highest_filled_level": "In with 4 O has 32% (and gains 0.95 e)"}}, "end_over_the_start_eV": {"r²SCAN": -0.34, "HSE06": -0.38, "DD-PBE0": -0.32, "HISS": -0.05, "HSE06, relaxed": -0.39}, "barrier_eV": {"r²SCAN": 0.73, "HSE06": 0.84, "DD-PBE0": 0.9, "HISS": 1.14, "HSE06, relaxed": 0.84}, "barrier's_range_across_methods": {"eV": 0.4, "percent_of_their_mean": 45}, "zero-point_change_eV": -0.12, "rates": {"100 °C": {"prefactor_THz": 700.0, "log10_of_the_rate_per_second": {"r²SCAN": 4.9, "HSE06": 3.5, "DD-PBE0": 2.7, "HISS": -0.5, "HSE06, relaxed": 3.5}, "range_in_decades": 5.4, "H's_rate_over_D's": 2.8}, "250 °C": {"prefactor_THz": 270.0, "log10_of_the_rate_per_second": {"r²SCAN": 7.4, "HSE06": 6.4, "DD-PBE0": 5.8, "HISS": 3.5, "HSE06, relaxed": 6.3}, "range_in_decades": 3.9, "H's_rate_over_D's": 2.0}, "400 °C": {"prefactor_THz": 180.0, "log10_of_the_rate_per_second": {"r²SCAN": 8.8, "HSE06": 8.0, "DD-PBE0": 7.5, "HISS": 5.7, "HSE06, relaxed": 8.0}, "range_in_decades": 3.0, "H's_rate_over_D's": 1.7}}, "notes": ["At the end, in r²SCAN, the highest filled level lies over the conduction edge or within 0.3 eV of it, so in a larger cell the band may take its electrons."]}]}], "note_on_the_runs": "A run of rough relaxations has up to four, with the time of all and the steps of the longest.", "run_times": ["rough r²SCAN relaxations of a search, in our DFT code, 16 runs (163 atoms): 211 to 702 s each on 8 vCPUs (AMD EPYC).", "rough r²SCAN bands, with their saddles and descents, in our DFT code, 35 runs (163 atoms): 97 to 1,897 s each on 8 vCPUs (AMD EPYC).", "r²SCAN saddle search and single point, in our DFT code, 4 runs (163 atoms): 288 to 571 s each on 8 vCPUs (AMD EPYC).", "single points in HSE06, DD-PBE0, HISS, with the search for lower states, in our DFT code, 6 runs (163 atoms): 37 to 109 s each on one H200.", "HSE06 saddle search and single point, in our DFT code, 3 runs (163 atoms): 29 to 39 s each on one H200.", "r²SCAN relaxation and single point, in our DFT code, 3 runs (163 atoms): 216 to 257 s each on 8 vCPUs (AMD EPYC).", "HSE06 relaxation and single point, in our DFT code, 3 runs (163 atoms): 21 to 31 s each on one H200.", "the whole cell's rough r²SCAN force constants, by finite differences, in our DFT code, 4 runs (163 atoms): 173 to 217 s each on one H200.", "single point with r²SCAN, then the RPA, in our DFT code, 2 runs (163 atoms): 89 to 90 s each on one H200.", "the whole cell's rough r²SCAN force constants, by finite differences, in our DFT code, 2 runs (163 atoms): 178 to 193 s each on one H100.", "single points in r²SCAN, HSE06, DD-PBE0, HISS, with the search for lower states, in our DFT code, 3 runs (163 atoms): 45 to 69 s each on one H100."]}